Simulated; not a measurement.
{"formula": "LiCePo2", "space_group": "R-3m", "property": "magnetic ground state among collinear orders", "method": {"name": "r²SCAN+rVV10", "program": "dft", "known_error": "On compounds of Ce, Yb and the actinides in our tests, it told rightly whether a magnet has a net moment or is an antiferromagnet in 29 of 41, and gave moments to 30 of 43 that have no magnetic order."}, "notes": ["The moments are spins alone, and a site's is that within a sphere whose radius is about 0.4 of its atom's shortest bond.", "The values with spin–orbit coupling rest on a further run, with no atom moved and the spins started along c. All the others leave it out. A small change in Ce's spin doesn't show that the coupling matters little.", "One compound that might be among its lowest competing phases, Ce₁₀Po₁₉ (structure by analogy, space group P4_2/n, with 58 atoms in its primitive cell), went uncalculated, so the energy above the hull may be too low.", "Nearly all the compounds of Po from which the hull is built are copies of like elements' compounds, so a missing competing phase is likelier than usual.", "r²SCAN leaves the 4f electron of trivalent Ce at the Fermi level, which can make an insulator a metal. A partly filled 4f shell has several states in r²SCAN, and a calculation can end in one that is up to 0.1 eV per atom above the lowest.", "With spin–orbit coupling a gap in r²SCAN+rVV10 is usually too narrow, so it needn't be nearer the real one than the gap without.", "The nearest spins form triangles, whose three spins can't all be opposed. So a non-collinear order, which this search leaves out, may be lower.", "The moment on Ce is the spin alone, without the orbital moment, which opposes the spin and is usually larger."], "caution": "Some of these results are doubtful; see the notes after them.", "structure": {"cell": {"a": 4.588, "c": 21.631}, "sites": [["Li", "3a", 0, 0, 0], ["Ce", "3b", 0, 0, 0.5], ["Po", "6c", 0, 0, 0.255]], "relaxed_in": "r²SCAN+rVV10", "starting_structure": "a guess, made by putting other elements into another crystal's structure, with its cell estimated from like compounds, by learned potentials and a fit to DFT's volumes"}, "values": {"magnetic_order": "antiferromagnetic", "kind_of_order_is_decided_in_this_method": true, "net_moment_μB_per_formula_unit": 0.0, "site_moments_μB": {"Ce": [1.06, -1.06]}, "with_spin_orbit": {"sizes_of_spin_moments_μB": {"Ce": 1.06}}, "without_it_on_the_same_k_points": {"sizes_of_spin_moments_μB": {"Ce": 1.06}}, "list_of_orders": [{"order": "the ground state's order (spins opposed in 2/3 of the Ce–Ce pairs at 4.59 Å and 2/3 at 7.68 Å)", "energy_meV_per_magnetic_atom": -1.5}, {"order": "spins opposed in 1/3 of the Ce–Ce pairs at 4.59 Å and 5/6 at 7.68 Å", "energy_meV_per_magnetic_atom": -1.2}, {"order": "spins opposed in none of the Ce–Ce pairs at 4.59 Å and all at 7.68 Å", "energy_meV_per_magnetic_atom": -0.5}, {"order": "spins opposed in none of the Ce–Ce pairs at 4.59 Å and half at 7.68 Å", "energy_meV_per_magnetic_atom": -0.3}, {"order": "parallel spins", "energy_meV_per_magnetic_atom": 0}]}, "ground_state": {"method": "r²SCAN+rVV10", "program": "dft", "energy_above_hull_meV_per_atom": 1}, "notes_on_the_results": {"notes": ["By their coarse meshes of k-points, the list's energies can be several meV off.", "Spins are opposed in 2/3 of the Ce–Ce pairs at 4.59 Å. The spins form alternating (012) layers, 3.7 Å apart.", "This is the lowest state found from seven collinear starts. The list's distances and energies, per Ce, are from rougher runs with fewer k-points, on the structure relaxed from parallel spins. With the two compared states relaxed and with the full k-points, this state lies 1.6 meV per Ce below parallel spins. The list leaves out further states, from +56 up.", "Beside the open 4f shell of trivalent Ce, the gap in r²SCAN+rVV10 usually opens at the 4f levels, and one of this size was typically a third of HSE06's in our tests."]}}